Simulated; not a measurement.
{"series": "The 180° wall on (21-30), an IDB* with a kink every 2½ cells, whose step moves those kinks, in AlN, on its own relaxed lattice, with a defect at (0.333, 0.667, 0) and (−0.333, 0.333, −0.5) of the non-polar parent's cell, in a supercell of 216 sites", "what_changes": "the defect", "about": "These values are gathered from the members' own records, and the series may have further members that aren't given here. A pair of members is compared in the methods that have both. The methods disagree on it if two put it in opposite orders, each by more than any stated margin, and it's otherwise too close to tell if one is within that margin. Signs are counted likewise. A percentage is null where the mean size is within the margin. Agreement between methods doesn't show that they're right.", "quantities": [{"quantity": "the defect's binding energy to the wall, in eV", "methods_and_checks": ["Plane-wave PAW DFT at 0 K in the DFT code. The structures are r²SCAN+rVV10's, and the other methods are single points on those, scaled to their own lattices. No measured binding energy was found. In cells of 1.5 to 2.25 times the area, those of 54 cases in wurtzites changed on average by 7% of their mean size (one more took another form), three in PbTiO₃ by 27% and nine in HfO₂ by 23%."], "members": [{"member": "B in place of Al paired with Sc in place of Al, neutral", "r²SCAN+rVV10": 0.16, "r²SCAN": 0.16, "PBEsol": 0.151, "LDA": 0.153, "HSE06": 0.158}, {"member": "Mg in place of Al paired with Hf in place of Al, neutral", "r²SCAN+rVV10": 0.038, "r²SCAN": 0.039, "PBEsol": 0.052, "LDA": 0.053, "HSE06": 0.05}, {"member": "Sc in place of Al paired with Sc in place of Al, neutral", "r²SCAN+rVV10": 0.125, "r²SCAN": 0.118, "PBEsol": 0.136, "LDA": 0.142, "HSE06": 0.134}], "agreement": {"margin": 0.02, "all methods": {"on_each_member's_sign": {"agree": 3, "disagree": 0}, "on_each_pair's_order": {"agree": 2, "disagree": 0, "too_close_to_tell": 1}}, "r²SCAN against r²SCAN+rVV10": {"on_each_member's_sign": {"agree": 3, "disagree": 0}, "on_each_pair's_order": {"agree": 3, "disagree": 0}, "mean_difference": -0.002, "mean_absolute_difference_as_percent_of_the_mean_size": 2.5, "mean_absolute_difference_in_changes_between_members_as_percent_of_their_mean_size": 6.6}, "PBEsol against r²SCAN+rVV10": {"on_each_member's_sign": {"agree": 3, "disagree": 0}, "on_each_pair's_order": {"agree": 2, "disagree": 0, "too_close_to_tell": 1}, "mean_difference": 0.00533, "mean_absolute_difference_as_percent_of_the_mean_size": 10.5, "mean_absolute_difference_in_changes_between_members_as_percent_of_their_mean_size": 18.9}, "LDA against r²SCAN+rVV10": {"on_each_member's_sign": {"agree": 3, "disagree": 0}, "on_each_pair's_order": {"agree": 2, "disagree": 0, "too_close_to_tell": 1}, "mean_difference": 0.00833, "mean_absolute_difference_as_percent_of_the_mean_size": 12.1, "mean_absolute_difference_in_changes_between_members_as_percent_of_their_mean_size": 19.7}, "HSE06 against r²SCAN+rVV10": {"on_each_member's_sign": {"agree": 3, "disagree": 0}, "on_each_pair's_order": {"agree": 3, "disagree": 0}, "mean_difference": 0.00633, "mean_absolute_difference_as_percent_of_the_mean_size": 7.1, "mean_absolute_difference_in_changes_between_members_as_percent_of_their_mean_size": 11.5}}}, {"quantity": "the highest climb to pass the defect, in the harder direction, less the clean wall's barrier, in eV", "methods_and_checks": ["Plane-wave PAW DFT at 0 K in the DFT code. The structures are r²SCAN+rVV10's, and the other methods are single points on those, scaled to their own lattices. These barriers are for a periodic cell, and none has been checked against a measurement. In AlN eight defects' effects on one changed by 100% of their mean size, on average, in a cell of twice the area."], "members": [{"member": "B in place of Al paired with Sc in place of Al, neutral", "r²SCAN+rVV10": 0.312, "r²SCAN": 0.311, "PBEsol": 0.27, "LDA": 0.281, "HSE06": 0.293}, {"member": "Mg in place of Al paired with Hf in place of Al, neutral", "r²SCAN+rVV10": 0.209, "r²SCAN": 0.209, "PBEsol": 0.223, "LDA": 0.222, "HSE06": 0.226}, {"member": "Sc in place of Al paired with Sc in place of Al, neutral", "r²SCAN+rVV10": 0.198, "r²SCAN": 0.189, "PBEsol": 0.199, "LDA": 0.207, "HSE06": 0.203}], "agreement": {"margin": 0.02, "all methods": {"on_each_member's_sign": {"agree": 3, "disagree": 0}, "on_each_pair's_order": {"agree": 2, "disagree": 0, "too_close_to_tell": 1}}, "r²SCAN against r²SCAN+rVV10": {"on_each_member's_sign": {"agree": 3, "disagree": 0}, "on_each_pair's_order": {"agree": 2, "disagree": 0, "too_close_to_tell": 1}, "mean_difference": -0.00333, "mean_absolute_difference_as_percent_of_the_mean_size": 1.4, "mean_absolute_difference_in_changes_between_members_as_percent_of_their_mean_size": 7.9}, "PBEsol against r²SCAN+rVV10": {"on_each_member's_sign": {"agree": 3, "disagree": 0}, "on_each_pair's_order": {"agree": 2, "disagree": 0, "too_close_to_tell": 1}, "mean_difference": -0.009, "mean_absolute_difference_as_percent_of_the_mean_size": 7.9, "mean_absolute_difference_in_changes_between_members_as_percent_of_their_mean_size": 49.1}, "LDA against r²SCAN+rVV10": {"on_each_member's_sign": {"agree": 3, "disagree": 0}, "on_each_pair's_order": {"agree": 2, "disagree": 0, "too_close_to_tell": 1}, "mean_difference": -0.003, "mean_absolute_difference_as_percent_of_the_mean_size": 7.4, "mean_absolute_difference_in_changes_between_members_as_percent_of_their_mean_size": 38.6}, "HSE06 against r²SCAN+rVV10": {"on_each_member's_sign": {"agree": 3, "disagree": 0}, "on_each_pair's_order": {"agree": 2, "disagree": 0, "too_close_to_tell": 1}, "mean_difference": 0.001, "mean_absolute_difference_as_percent_of_the_mean_size": 5.7, "mean_absolute_difference_in_changes_between_members_as_percent_of_their_mean_size": 31.6}}}]}